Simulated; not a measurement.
{"formula": "SrZnP14", "space_group": "Pnma", "property": "band gap", "method": {"name": "HSE06, without phonons or spin–orbit coupling, but for the values that name the coupling", "program": "dft", "known_error": "In our tests on 150 semiconductors to which it gave 1 to 4 eV, HSE06 missed the measured gap by 0.3 eV on average, and was up to about 1 eV too narrow in ionic ones."}, "notes": ["Whether the gap is direct is left open, since the calculated cell is nearly 3 copies of a smaller one, whose bands it folds together."], "structure": {"cell": {"a": 12.777, "b": 9.857, "c": 10.606}, "sites": [["Sr", "4c", 0.1969, 0.25, 0.0557], ["Zn", "4c", 0.3223, 0.25, 0.4951], ["P", "4c", 0.0602, 0.25, 0.7226], ["P", "4c", 0.1798, 0.25, 0.3478], ["P", "4c", 0.4177, 0.25, 0.8988], ["P", "4c", 0.4712, 0.25, 0.3506], ["P", "8d", 0.0283, 0.0783, 0.851], ["P", "8d", 0.0652, 0.5865, 0.7157], ["P", "8d", 0.0792, 0.0819, 0.4142], ["P", "8d", 0.1415, 0.5563, 0.1266], ["P", "8d", 0.1765, 0.5796, 0.3273]], "relaxed_in": "r²SCAN", "starting_structure": "a guess, made by putting other elements into another crystal's structure, and relaxing or resizing it with learned potentials"}, "values": {"band_gap_eV": 1.8, "gap_type": null, "least_direct_gap_eV": null, "band_gap_with_spin_orbit_eV": 1.8}, "ground_state": {"method": "r²SCAN", "program": "dft", "energy_above_hull_meV_per_atom": 0, "band_gap_eV": 1.35, "magnetic_order": "none"}, "notes_on_the_results": {"notes": ["Spin–orbit coupling doesn't change the gap in r²SCAN on this structure, and so is taken not to change HSE06's."]}, "run_times": {"this_property": ["HSE06 single point with band energies (64 atoms, 4 k-points, bands at 9 k-points): 76 s on 32 vCPUs (Intel Xeon).", "r²SCAN+SOC single point with band energies (64 atoms, 8 k-points, with a search for the band edges over many further k-points): 55 s on 16 vCPUs (AMD EPYC).", "Together these used 55 vCPU-minutes.", "Of these, the runs added for a study of the band edges with spin–orbit coupling (methods run: r²SCAN+SOC) used 15 vCPU-minutes.", "A calculation may also rest on runs that weren't added for it."]}}